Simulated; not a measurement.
{"material": "P6₃/mmc Tc(0001) on C2/m GaTe(20-1)", "family": "metals on semiconductors and insulators", "design": {"substrate": "GaTe", "film": "Tc", "fit": 1}, "method": "One abrupt interface between two stoichiometric slabs in vacuum, at 0 K, with the film strained to the substrate. Each crystal was relaxed beforehand in r²SCAN+rVV10 in VASP. The learned potential PET-MAD ranked its faces and endings, and with D3 chose the arrangement, and but for a ferromagnet set the film's thinning and inner displacements and each slab's far face, which DFT holds as they are. r²SCAN+rVV10 in our DFT code (PAW, 480 eV, dipole correction) relaxed up to 6 Å on each side of the interface, and the same atoms of each slab alone, for up to three pairs of endings. The values are those of the pair with the highest work of separation less what its two cuts cost in the potential. Band edges are those of the unstrained bulk crystals in HSE06, plus any spin–orbit shift from r²SCAN in VASP, lined up by the atoms' potentials in each slab's middle, and followed to the interface along any field there.", "check_against_measurements": {"summary": "The barriers were compared with published measurements on 249 pairs, whatever face was measured and with a pair's two barriers related by its measured gap, and were 0.45 eV off for electrons and 0.53 for holes (root mean square), with the largest misses on wide gaps. Their differences between two substrates under one metal beat predicting none, though for electrons only narrowly without the gaps of over 5 eV, but those between two metals on one substrate didn't: they were 0.44 eV off against 0.38, though 70% of those measured at 0.2 eV or more had the right sign. The works were compared with those of 62 pairs, mostly from liquid drops on ceramics or glass and then raised by 28% (the median by which the solid metals' calculated surface energies exceed their liquids' measured surface tensions), and were 0.76 J/m² too high on average, most of all on nitrides, SiC and diamond, and their differences were worse than predicting none (1.04 against 0.54 J/m²). The dipole is unchecked. Where two metals' barriers were calculated to differ by 0.65 eV or more, the measured difference was typically a third of that, so a ranking of metals is the calculation's, and may not hold in real contacts. The 25 electron barriers that were calculated at 0.6 eV or less, with 1.5 eV or more for holes, were 0.5 eV too low on average. About a fifth of the library was added after this comparison: most of its magnets, ordered alloys and semimetals, every crystal of over 24 atoms, and those with Pr, Nd or a noble gas. Eleven electron barriers with those metals, seven of them Cr's, were then 0.77 eV off, or 0.43 without Cr on BN, which was 2.2 eV too low. Three more were stopped unfinished.", "properties": {"electron barrier": {"bar": "missed, with an error in a change of substrate of 0.63 eV, against a bar of 0.40 and 1.31 for predicting no change", "least_change_taken_as_resolved": "0.65 eV"}, "hole barrier": {"bar": "missed, with an error in a change of substrate of 0.80 eV, against a bar of 0.40 and 1.71 for predicting no change", "least_change_taken_as_resolved": "0.8 eV"}}, "failed": {"a barrier's change between two metals on one substrate": "an error of 0.44 eV, against a bar of 0.40 and 0.38 for predicting no change", "work of separation": "an error in a change of 1.04 J/m², against a bar of 0.45 and 0.54 for predicting no change"}}, "known_limit": "Against measurements of liquid metals on crystals with a gap, this method's works of separation did worse than predicting no change. They are those of ideal, clean faces, and can be many times the measured ones, above all on diamond, SiC and nitrides. Our DFT code often warns that a k-mesh, which is shifted off Γ, lacks the crystal's symmetry. For 107 bulk crystals with that warning, the HSE06 gaps were within 0.1 eV of VASP's. Its effect on the slabs is untested.", "warnings": ["Nothing tests whether the two crystals would react, or whether this interface could be grown. Other faces, endings or oxygen contents can give very different values."], "substrate": {"formula": "GaTe", "space_group": "C2/m", "lattice_lengths_A": [17.613, 4.071, 10.493], "face": "(20-1)", "cells_in_the_ending": 1, "outer_planes_before_relaxing": "Te, Te₂ at 0.8 Å, Ga₂ at 1.5 Å, Ga at 2.4 Å", "hse06_gap_eV": 1.65, "spin_orbit_coupling_included": true, "bare_ionisation_energy_eV": 5.04, "bare_electron_affinity_eV": 3.39}, "film": {"formula": "Tc", "space_group": "P6_3/mmc", "lattice_lengths_A": [2.733, 2.733, 4.377], "face": "(0001)", "cells_in_the_ending": 1, "outer_planes_before_relaxing": "Tc, Tc at 2.2 Å", "bare_work_function_eV": 4.79}, "fit": "15 cells of Tc(0001) on 2 of GaTe(20-1), with [1-210] along [010], in 96.4 Å² and 162 atoms; the film is strained by +2.6% and −3.2% in the plane and +0.4% along its normal", "values": {"electron_barrier_eV": 0.67, "hole_barrier_eV": 0.98, "work_of_separation_J_per_m2": 1.08, "shortest_distance_across_A": 2.59, "interface_dipole_eV": 0.72}, "standard_errors": {}, "definitions": {"electron_barrier_eV": "The substrate's conduction edge less the Fermi level.", "hole_barrier_eV": "The Fermi level less the substrate's valence edge.", "work_of_separation_J_per_m2": "The energy to part the interface into two relaxed slabs, with the film still strained.", "shortest_distance_across_A": "The shortest distance between an atom of the substrate and one of the film.", "interface_dipole_eV": "How far joining raises the film's levels against the substrate's, from where a common vacuum level puts them."}, "search": ["the learned potential PET-MAD, with D3's dispersion, relaxed 32 placings, and has a work of separation of 1.08 J/m² for this one", "GaTe ends, before relaxing and in one cell of its face, in Te, Te₂ at 0.8 Å, Ga₂ at 1.5 Å, Ga at 2.4 Å", "Tc ends, before relaxing and in one cell of its face, in Tc, Tc at 2.2 Å"], "other_endings": [], "bonding": "shortest distance across 2.59 Å (Tc–Te, the film's atom first); contacts within 1.17 times their covalent radii and 0.7 Å of both atoms' shortest: Tc–Te 14.5 per nm² at 2.59–3.31 Å", "structure": {"cell_A": [[-8.142, 0.0, 0.0], [2.036, -11.842, 0.0], [0.0, 0.0, 48.0]], "symbols": "Te Te Te Ga Ga Ga Ga Ga Ga Te Te Te Te Te Te Ga Ga Ga Ga Ga Ga Te Te Te Te Te Te Ga Ga Ga Ga Ga Ga Te Te Te Te Te Te Ga Ga Ga Ga Ga Ga Te Te Te Te Te Te Ga Ga Ga Ga Ga Ga Te Te Te Te Te Te Ga Ga Ga Ga Ga Ga Te Te Te Tc Tc Tc Tc Tc Tc Tc Tc Tc Tc Tc Tc Tc Tc Tc Tc Tc Tc Tc Tc Tc Tc Tc Tc Tc Tc Tc Tc Tc Tc Tc Tc Tc Tc Tc Tc Tc Tc Tc Tc Tc Tc Tc Tc Tc Tc Tc Tc Tc Tc Tc Tc Tc Tc Tc Tc Tc Tc Tc Tc Tc Tc Tc Tc Tc Tc Tc Tc Tc Tc Tc Tc Tc Tc Tc Tc Tc Tc Tc Tc Tc Tc Tc Tc Tc Tc Tc Tc Tc Tc", "substrate_atoms": 72, "positions_from_the_learned_potential_A": [[-6.11, -2.72, 7.35], [-6.11, -10.89, 8.07], [-0.0, -6.37, 8.18], [-0.0, -1.63, 8.7], [-6.11, -4.82, 8.96], [-0.01, -10.27, 9.7], [-0.0, -7.94, 10.37], [0.0, -1.55, 11.11], [-6.11, -4.72, 11.38], [-6.11, -0.01, 11.88], [-6.11, -7.31, 12.0], [-0.0, -3.64, 12.73], [-6.11, -10.0, 14.89], [-0.0, -6.33, 15.62], [-6.11, -1.79, 15.74], [-0.0, -8.92, 16.23], [0.0, -0.24, 16.51], [-6.11, -5.72, 17.25], [-6.11, -3.38, 17.91], [-0.0, -8.85, 18.65], [0.0, -0.17, 18.93], [-6.11, -7.3, 19.42], [-0.0, -2.76, 19.54], [-0.0, -10.94, 20.27], [0.0, -5.45, 22.43], [-6.11, -1.78, 23.16], [-6.11, -9.29, 23.13], [-6.1, -4.38, 23.76], [0.05, -7.69, 23.9], [-0.01, -1.17, 24.83], [-6.1, -10.66, 25.51], [-6.06, -4.1, 26.16], [0.08, -7.68, 26.32], [0.02, -2.71, 27.12], [0.01, -10.2, 27.32], [-6.14, -6.32, 27.59], [-2.04, -2.72, 7.35], [-2.04, -10.89, 8.07], [-4.07, -6.37, 8.18], [-4.07, -1.63, 8.7], [-2.04, -4.82, 8.96], [-4.08, -10.27, 9.7], [-4.07, -7.94, 10.37], [-4.07, -1.55, 11.11], [-2.04, -4.72, 11.38], [-2.04, -0.01, 11.88], [-2.04, -7.31, 12.0], [-4.07, -3.64, 12.73], [-2.04, -10.0, 14.89], [-4.07, -6.33, 15.62], [-2.04, -1.79, 15.74], [-4.07, -8.92, 16.23], [-4.07, -0.24, 16.51], [-2.04, -5.72, 17.25], [-2.04, -3.38, 17.91], [-4.07, -8.85, 18.65], [-4.07, -0.17, 18.93], [-2.04, -7.3, 19.42], [-4.07, -2.76, 19.54], [-4.07, -10.94, 20.27], [-4.07, -5.45, 22.43], [-2.04, -1.78, 23.16], [-2.04, -9.24, 23.27], [-2.04, -4.36, 23.8], [-4.13, -7.68, 23.89], [-4.07, -1.22, 24.83], [-2.02, -10.74, 25.57], [-2.04, -4.17, 26.22], [-4.19, -7.64, 26.31], [-4.05, -2.69, 27.26], [-4.05, -10.17, 27.28], [-2.04, -6.52, 27.38], [-6.26, -7.52, 40.65], [-6.1, -9.08, 38.54], [-6.25, -7.51, 36.33], [-6.1, -9.09, 34.16], [-6.24, -7.51, 31.98], [-6.09, -9.08, 29.9], [0.39, -5.15, 40.65], [0.55, -6.71, 38.54], [0.4, -5.14, 36.33], [0.55, -6.7, 34.19], [0.38, -5.14, 31.95], [0.56, -6.74, 29.89], [-8.03, -0.42, 40.65], [0.28, -1.98, 38.54], [-8.01, -0.41, 36.33], [0.27, -1.97, 34.17], [-8.02, -0.41, 31.9], [0.28, -1.97, 29.73], [0.66, -9.89, 40.65], [0.82, -11.45, 38.54], [0.67, -9.88, 36.33], [0.81, -11.45, 34.17], [0.67, -9.89, 31.93], [0.8, -11.44, 29.76], [-0.83, -7.52, 40.65], [-0.67, -9.08, 38.54], [-0.82, -7.51, 36.33], [-0.67, -9.1, 34.19], [-0.81, -7.54, 32.02], [-0.68, -9.07, 29.81], [-2.33, -5.15, 40.65], [-2.17, -6.71, 38.54], [-2.31, -5.14, 36.33], [-2.17, -6.7, 34.2], [-2.33, -5.12, 31.99], [-2.15, -6.72, 29.97], [-1.11, -2.78, 40.65], [-0.94, -4.35, 38.54], [-1.09, -2.78, 36.33], [-0.95, -4.33, 34.18], [-1.08, -2.76, 31.9], [-0.95, -4.33, 29.85], [-2.6, -0.42, 40.65], [-2.44, -1.98, 38.54], [-2.58, -0.41, 36.33], [-2.44, -1.98, 34.16], [-2.58, -0.41, 31.92], [-2.43, -1.94, 29.8], [-2.06, -9.89, 40.65], [-1.89, -11.45, 38.54], [-2.04, -9.88, 36.33], [-1.9, -11.46, 34.15], [-2.04, -9.88, 31.93], [-1.91, -11.44, 29.88], [-3.55, -7.52, 40.65], [-3.39, -9.08, 38.54], [-3.53, -7.51, 36.33], [-3.39, -9.1, 34.19], [-3.52, -7.54, 32.03], [-3.38, -9.07, 29.83], [-5.04, -5.15, 40.65], [-4.88, -6.71, 38.54], [-5.03, -5.14, 36.33], [-4.89, -6.7, 34.19], [-5.03, -5.13, 31.97], [-4.84, -6.72, 29.92], [-3.82, -2.78, 40.65], [-3.66, -4.35, 38.54], [-3.8, -2.78, 36.33], [-3.67, -4.33, 34.18], [-3.82, -2.76, 31.92], [-3.64, -4.33, 29.83], [-5.31, -0.42, 40.65], [-5.15, -1.98, 38.54], [-5.3, -0.41, 36.33], [-5.16, -1.97, 34.17], [-5.32, -0.41, 31.92], [-5.16, -1.97, 29.76], [-4.77, -9.89, 40.65], [-4.61, -11.45, 38.54], [-4.75, -9.88, 36.33], [-4.62, -11.46, 34.17], [-4.75, -9.9, 31.93], [-4.62, -11.45, 29.75], [-6.53, -2.78, 40.65], [-6.37, -4.35, 38.54], [-6.52, -2.78, 36.33], [-6.39, -4.33, 34.17], [-6.53, -2.75, 31.9], [-6.36, -4.37, 29.86]], "relaxed_positions_A": [[-6.11, -2.72, 7.35], [-6.11, -10.89, 8.07], [-0.0, -6.37, 8.18], [-0.0, -1.63, 8.7], [-6.11, -4.82, 8.96], [-0.01, -10.27, 9.7], [-0.0, -7.94, 10.37], [0.0, -1.55, 11.11], [-6.11, -4.72, 11.38], [-6.11, -0.01, 11.88], [-6.11, -7.31, 12.0], [0.0, -3.64, 12.73], [-6.11, -10.0, 14.89], [0.0, -6.33, 15.62], [-6.11, -1.79, 15.74], [0.0, -8.92, 16.23], [0.0, -0.24, 16.51], [-6.11, -5.72, 17.25], [-6.11, -3.38, 17.91], [0.0, -8.85, 18.65], [0.0, -0.17, 18.93], [-6.11, -7.3, 19.42], [0.0, -2.76, 19.54], [0.0, -10.94, 20.27], [0.0, -5.45, 22.43], [-6.11, -1.78, 23.16], [-6.12, -9.27, 23.1], [-6.1, -4.37, 23.75], [0.05, -7.69, 23.89], [-0.01, -1.17, 24.83], [-6.13, -10.66, 25.51], [-6.08, -4.11, 26.15], [0.08, -7.72, 26.32], [0.02, -2.72, 27.17], [-0.02, -10.26, 27.39], [-6.13, -6.34, 27.6], [-2.04, -2.72, 7.35], [-2.04, -10.89, 8.07], [-4.07, -6.37, 8.18], [-4.07, -1.63, 8.7], [-2.04, -4.82, 8.96], [-4.08, -10.27, 9.7], [-4.07, -7.94, 10.37], [-4.07, -1.55, 11.11], [-2.04, -4.72, 11.38], [-2.04, -0.01, 11.88], [-2.04, -7.31, 12.0], [-4.07, -3.64, 12.73], [-2.04, -10.0, 14.89], [-4.07, -6.33, 15.62], [-2.04, -1.79, 15.74], [-4.07, -8.92, 16.23], [-4.07, -0.24, 16.51], [-2.04, -5.72, 17.25], [-2.04, -3.38, 17.91], [-4.07, -8.85, 18.65], [-4.07, -0.17, 18.93], [-2.04, -7.3, 19.42], [-4.07, -2.76, 19.54], [-4.07, -10.94, 20.27], [-4.07, -5.45, 22.43], [-2.04, -1.78, 23.16], [-2.04, -9.22, 23.24], [-2.04, -4.36, 23.8], [-4.13, -7.7, 23.87], [-4.07, -1.19, 24.82], [-2.03, -10.72, 25.56], [-2.05, -4.16, 26.23], [-4.19, -7.67, 26.29], [-4.09, -2.65, 27.25], [-4.07, -10.22, 27.32], [-2.05, -6.53, 27.38], [-6.23, -7.48, 40.65], [-6.07, -9.04, 38.54], [-6.21, -7.47, 36.33], [-6.05, -9.06, 34.22], [-6.23, -7.49, 31.94], [-6.09, -9.08, 29.92], [0.42, -5.11, 40.65], [0.58, -6.67, 38.54], [0.44, -5.1, 36.33], [0.6, -6.68, 34.23], [0.42, -5.11, 31.91], [0.55, -6.73, 29.91], [-7.99, -0.37, 40.65], [0.31, -1.93, 38.54], [-7.98, -0.36, 36.33], [0.32, -1.95, 34.21], [-7.99, -0.4, 31.9], [0.27, -1.97, 29.8], [0.69, -9.85, 40.65], [0.85, -11.41, 38.54], [0.71, -9.84, 36.33], [0.87, -11.44, 34.21], [0.7, -9.88, 31.91], [0.82, -11.43, 29.82], [-0.8, -7.48, 40.65], [-0.64, -9.04, 38.54], [-0.78, -7.47, 36.33], [-0.62, -9.07, 34.22], [-0.79, -7.51, 31.98], [-0.66, -9.05, 29.86], [-2.29, -5.11, 40.65], [-2.13, -6.67, 38.54], [-2.28, -5.1, 36.33], [-2.12, -6.68, 34.23], [-2.3, -5.11, 31.95], [-2.16, -6.7, 29.96], [-1.07, -2.74, 40.65], [-0.91, -4.3, 38.54], [-1.06, -2.73, 36.33], [-0.9, -4.31, 34.22], [-1.06, -2.74, 31.9], [-0.96, -4.33, 29.88], [-2.57, -0.37, 40.65], [-2.4, -1.93, 38.54], [-2.55, -0.36, 36.33], [-2.39, -1.95, 34.21], [-2.56, -0.39, 31.89], [-2.44, -1.95, 29.87], [-2.02, -9.85, 40.65], [-1.86, -11.41, 38.54], [-2.01, -9.84, 36.33], [-1.85, -11.44, 34.21], [-2.01, -9.87, 31.9], [-1.9, -11.43, 29.86], [-3.52, -7.48, 40.65], [-3.35, -9.04, 38.54], [-3.5, -7.47, 36.33], [-3.34, -9.07, 34.23], [-3.51, -7.5, 32.0], [-3.39, -9.06, 29.87], [-5.01, -5.11, 40.65], [-4.85, -6.67, 38.54], [-4.99, -5.1, 36.33], [-4.83, -6.69, 34.23], [-5.01, -5.12, 31.92], [-4.86, -6.72, 29.93], [-3.79, -2.74, 40.65], [-3.62, -4.3, 38.54], [-3.77, -2.73, 36.33], [-3.61, -4.32, 34.22], [-3.79, -2.75, 31.91], [-3.65, -4.33, 29.88], [-5.28, -0.37, 40.65], [-5.12, -1.93, 38.54], [-5.26, -0.36, 36.33], [-5.1, -1.95, 34.21], [-5.28, -0.39, 31.89], [-5.14, -1.97, 29.82], [-4.74, -9.85, 40.65], [-4.57, -11.41, 38.54], [-4.72, -9.84, 36.33], [-4.56, -11.43, 34.21], [-4.72, -9.88, 31.91], [-4.61, -11.43, 29.82], [-6.5, -2.74, 40.65], [-6.34, -4.3, 38.54], [-6.48, -2.73, 36.33], [-6.33, -4.32, 34.21], [-6.5, -2.75, 31.9], [-6.37, -4.35, 29.88]], "largest_force_eV_per_A": 0.04}, "run_times": ["structure search with the learned potential PET-MAD and D3 (162 atoms): 215 s on 16 vCPUs (AMD EPYC).", "r²SCAN+rVV10 potentials and edges of a bulk crystal in our DFT code (12 atoms): 12 s on 16 vCPUs (Intel Xeon).", "HSE06 band edges of a bulk crystal in our DFT code (12 atoms): 23 s on 16 vCPUs (Intel Xeon).", "r²SCAN+rVV10 relaxation of a slab in our DFT code, 3 runs (72 to 162 atoms): 67 to 530 s each on 16 vCPUs (AMD EPYC).", "r²SCAN+rVV10 single point of a slab in our DFT code (162 atoms): 360 s on 60 vCPUs (AMD EPYC).", "r²SCAN+rVV10 single point of a slab in our DFT code, 2 runs (72 to 90 atoms): 36 to 126 s each on 16 vCPUs (AMD EPYC, Intel Xeon)."]}